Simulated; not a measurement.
{"reaction": "Hf(CH3O)4 + SiH2Cl2 → Hf(CH3O)3Cl + SiH2ClOCH3", "what": "Exchange of ligands in the gas: CH3O on Hf changes places with Cl on the Si of SiH2Cl2.", "about": "One reaction of two uncharged molecules in the gas. The first is a precursor for atomic layer or chemical vapour deposition, a fragment of one or the product of its earlier exchanges, and the other a co-reactant, etchant, by-product or radical that it may meet. Such reactions run where doses overlap, and are only analogues of those on a surface. The reaction was listed by rule, so the same pair may react faster in another way, and its molecules may never have been made. Each is taken as a monomer, though some, such as BH3 and many of Al's, dimerise. Formulas show which atoms are joined, and no multiple bonds.", "method": {"program": "PySCF 2.15.1, in Gaussian basis sets with density fitting. Elements beyond Kr have scalar-relativistic core potentials, and lighter ones no relativity.", "search": "The learned potential OrbMol-v2 searched each molecule's shapes, conformers and spins. It sought the path from random guesses with the bonds half made, and by drawing the free molecules together, and followed each saddle down on both sides. Isomers of one complex are taken to interconvert freely.", "structures": "The lowest few forms of each molecule and the lowest path's saddles were relaxed in ωB97X-D3(BJ), in def2-TZVP with def2-SVP on C and H. So were that path's intermediates, and the reactants' complex and the deepest one where the potential binds them by over 34 kJ/mol, in one whole spin. That functional also gave the harmonic vibrations (by finite differences), the dipoles, the Mayer bond orders and the Hirshfeld charges, whose free atoms are spherical, spin-restricted Hartree–Fock ones.", "energies": "Single points on those structures in def2-TZVPD, with no counterpoise correction. ωB97M-V is the main method, and each molecule has the spin that is lowest in it. Open shells are unrestricted, and so is a singlet saddle, pair's complex or molecule with a partly filled d shell, where ωB97X-D3(BJ) finds that lower. Those states were tested for stability only in that functional, from which the others start. The d⁰ molecules of Cr, Ru and Os were tested too, unless a doubt says otherwise, but are taken as open shells only where all four functionals prefer that by 8 kJ/mol or more, since exact exchange favours it. Other singlet molecules are restricted and untested. r²SCAN has no exact exchange, and usually puts barriers too low. Spin–orbit coupling is left out, but for the levels of free O, OH and halogen atoms, which are from separate first-order PBE0 runs in our DFT code.", "CCSD(T)": "On restricted Hartree–Fock orbitals with a frozen core, in def2-TZVPP, plus MP2's change on going to def2-QZVPP. It isn't extrapolated to a complete basis. Transition metals' outer s and p shells, and the d shells of Ga to Br and In to I, are correlated in these valence bases with no counterpoise correction, which overbinds their saddles and complexes (by up to 26 kJ/mol, or 39%, in a few tests in MP2).", "thermal_terms": "Ideal gases at 1 bar, of rigid rotors with unscaled harmonic vibrations, each in one conformer. The entropy of modes under about 100 cm⁻¹ is damped by Grimme's formula. All the methods share these terms.", "rates": "Transition-state theory from the free reactants over each saddle, with Eckart's tunnelling. That is in series with their meeting, as hard spheres 5 Å across, and with the products' parting, by detailed balance with such a meeting (or for a single product, with its falling apart at kT/h). They're forward rates, in the limit of high pressure, with any complex in a steady state. An error of 10 kJ/mol changes one eightfold at 300 °C. The shared entropies' error can be tenfold too, and isn't in the spread."}, "known_errors": ["Against measurements on small molecules, ωB97M-V missed three of our five marks. Its reaction enthalpies are off by 7 kJ/mol on average (8%) in 27 cases with no transition metal, which passed, and by 20 (24%) in 14 with one, which missed. Its 16 rates of abstraction are off threefold on average, which passed. Its 12 other rates are off twentyfold, and their changes between like cases by 106%, which missed. The worst are its only two of transition metals: Ti(NMe2)4 with NH3 is ten million times too slow, for no known reason, and Fe(CO)4 with H2, which changes spin, 20,000 times too fast. Its 20 activation energies are off by 7 kJ/mol (42%), which missed. In that order CCSD(T), which lacks that Ti case, is off by 6%, 16%, elevenfold, eightfold and 21%. Four more cases have no calculated rate. Nearly all the rates are of silanes and germanes, and none is of Mo, W, Ru, Rh or Ir, nor of an exchange between centres, a silylation, an addition to an oxo or a transfer of O.", "In 47 random cases with a rate, most of them small, a separate search from other random starts gave one over ten times higher in 1 (2%), by 300,000 times, and over ten times lower in 2.", "DFT refines only the potential's lowest saddle for a stage, unless that fails. "], "molecules": {"Hf(CH3O)4": {"spin": "singlet", "reacting_bonds": ["Hf–O 1.93 Å, order 0.98"], "charges_e": ["Hf +0.88"], "dipole_D": 0.02, "symmetry_number": 12}, "SiH2Cl2": {"spin": "singlet", "reacting_bonds": ["Si–Cl 2.04 Å, order 1.18"], "charges_e": ["Si +0.35"], "dipole_D": 1.23, "symmetry_number": 2}, "Hf(CH3O)3Cl": {"spin": "singlet", "reacting_bonds": ["Hf–Cl 2.38 Å, order 0.97"], "charges_e": ["Hf +0.82"], "dipole_D": 3.66, "symmetry_number": 3}, "SiH2ClOCH3": {"spin": "singlet", "reacting_bonds": ["Si–O 1.63 Å, order 1.20"], "charges_e": ["Si +0.41"], "dipole_D": 1.58, "symmetry_number": 1}}, "reaction_enthalpy_at_298_K_kJ_mol": {"ωB97M-V": -52.5, "PW6B95-D3(BJ)": -50.8, "PBE0-D3(BJ)": -50.2, "r²SCAN-D4": -53.2, "CCSD(T)": -52.5, "range": "3.0 kJ/mol, 6% of their mean size", "signs": "agree"}, "of_which_zero_point_kJ_mol": 4.1, "reaction_entropy_at_298_K_J_mol_K": 10.3, "ωB97M-V_reaction_free_energy_at_1_bar_kJ_mol": {"100 °C": -56.9, "200 °C": -58.8, "300 °C": -60.7, "400 °C": -62.8}, "paths": [{"whole_spin": "singlet", "tries": 396, "path": "The lowest that one search found. A lower one may exist.", "another_search": "Those tries were in two searches, and the other's path is 0.6 powers of ten slower at 300 °C in ωB97M-V.", "stages": [{"no_barrier": "On the potential the free reactants can fall together into an intermediate with both the old and the new bonds with no barrier. ωB97X-D3(BJ) single points at 15 places on that approach, from +3 to -63 kJ/mol over those molecules in their lowest spins, show none over 4 kJ/mol, though one between two of them wouldn't show, and that functional and basis tend to bind more than ωB97M-V does."}, {"saddle_between": "an intermediate with both the old and the new bonds and the products' complex, by descents on the potential, whose saddle is like this one", "imaginary_mode_cm-1": "117i", "enthalpy_over_the_free_reactants_at_298_K_kJ_mol": {"ωB97M-V": -28.2, "PW6B95-D3(BJ)": -26.2, "PBE0-D3(BJ)": -26.3, "r²SCAN-D4": -29.6, "range": "3.4 kJ/mol, 12% of their mean size", "signs": "agree"}, "of_which_zero_point_kJ_mol": 8.6, "entropy_at_298_K_J_mol_K": -187.8, "parting": ["Hf–O 2.18 Å, order 0.43", "Si–Cl 2.30 Å, order 0.69"], "forming": ["Hf–Cl 2.58 Å, order 0.49", "Si–O 1.81 Å, order 0.69"], "charge_on_the_first_reactants_atoms_e": 0.12, "structure_Å": "Hf 0.00 0.00 0.00; C 2.13 -1.56 -1.91; H 1.99 -1.31 -2.97; H 1.76 -2.59 -1.75; H 3.20 -1.54 -1.68; O 1.44 -0.66 -1.10; C -2.53 0.92 -1.80; H -3.16 0.05 -1.56; H -2.33 0.92 -2.89; H -3.09 1.84 -1.55; O -1.32 0.89 -1.09; C 1.44 2.68 -0.67; H 1.50 3.74 -0.36; H 0.70 2.58 -1.48; H 2.43 2.35 -1.02; O 1.02 1.88 0.43; C -1.46 -2.57 1.41; H -1.03 -3.56 1.16; H -2.55 -2.63 1.31; H -1.22 -2.35 2.47; O -0.94 -1.58 0.57; Cl 0.44 0.38 2.51; Si 1.77 2.20 2.05; H 1.69 3.66 1.76; H 3.08 1.57 1.80; Cl 1.83 2.53 4.14"}], "lowest_complexes_found": [{"what": "the products' complex", "enthalpy_over_the_free_reactants_at_298_K_kJ_mol": {"ωB97M-V": -132.6, "PW6B95-D3(BJ)": -127.4, "PBE0-D3(BJ)": -123.2, "r²SCAN-D4": -127.1, "range": "9.4 kJ/mol, 7% of their mean size", "signs": "agree"}, "entropy_at_298_K_J_mol_K": -191.8, "parting": ["Hf–O 2.23 Å, order 0.36", "Si–Cl 4.57 Å, order 0.00"], "forming": ["Hf–Cl 2.39 Å, order 0.99", "Si–O 1.72 Å, order 0.82"], "other_bonds_between_the_two": ["O–Si 1.93 Å, order 0.50"], "charge_on_the_first_reactants_atoms_e": 0.31}, {"what": "an intermediate with both the old and the new bonds", "enthalpy_over_the_free_reactants_at_298_K_kJ_mol": {"ωB97M-V": -38.0, "PW6B95-D3(BJ)": -34.8, "PBE0-D3(BJ)": -34.4, "r²SCAN-D4": -35.4, "range": "3.6 kJ/mol, 10% of their mean size", "signs": "agree"}, "entropy_at_298_K_J_mol_K": -179.5, "parting": ["Hf–O 2.11 Å, order 0.55", "Si–Cl 2.15 Å, order 0.88"], "forming": ["Hf–Cl 2.72 Å, order 0.31", "Si–O 1.94 Å, order 0.50"], "charge_on_the_first_reactants_atoms_e": 0.12}]}], "rates": {"°C": [100, 200, 300, 400], "log10_rate_constant_cm3_per_molecule_and_s": {"ωB97M-V": [-12.2, -12.9, -13.2, -13.4], "PW6B95-D3(BJ)": [-12.5, -13.1, -13.4, -13.6], "PBE0-D3(BJ)": [-12.5, -13.1, -13.4, -13.6], "r²SCAN-D4": [-12.1, -12.7, -13.1, -13.3], "range": [0.4, 0.4, 0.3, 0.3]}, "ωB97M-V_log10_chance_per_collision": [-2.7, -3.3, -3.7, -4.0], "ωB97M-V_limited_at_300_°C_by": "a saddle", "ωB97M-V_tunnelling_factor_at_the_highest_saddle": [1.0, 1.0, 1.0, 1.0]}, "doubts": ["Some of these results are doubtful; see the notes after them."], "notes_on_the_results": {"doubts": ["Its highest saddle lies below the free reactants in electronic energy, where transition-state theory overstates the rate."]}, "run_times": ["search over shapes, conformers and spins, with the learned potential OrbMol-v2, 4 runs (5 to 21 atoms): 13 to 63 s each on 4 vCPUs (AMD EPYC, Intel Xeon).", "ωB97X-D3(BJ) relaxations and vibrations, and single points in four functionals, in PySCF, 2 runs (17 to 21 atoms): 787 to 1,650 s each on 8 vCPUs (AMD EPYC).", "ωB97X-D3(BJ) relaxations and vibrations, and single points in four functionals, in PySCF, 2 runs (5 to 9 atoms): 66 to 140 s each on 4 vCPUs (AMD EPYC).", "search for a reaction's path, with the learned potential OrbMol-v2, 2 runs (26 atoms): 1,190 to 2,487 s each on 16 vCPUs (AMD EPYC).", "ωB97X-D3(BJ) saddle search and vibrations, and single points in four functionals, in PySCF, 3 runs (26 atoms): 3,376 to 3,428 s each on 16 vCPUs (AMD EPYC, Intel Xeon).", "ωB97X-D3(BJ) relaxation of a complex, its vibrations, and single points in four functionals, in PySCF, 4 runs (26 atoms): 2,243 to 4,034 s each on 16 vCPUs (AMD EPYC, Intel Xeon).", "ωB97X-D3(BJ) single points along a path, in PySCF (26 atoms): 1,256 s on 16 vCPUs (AMD EPYC).", "CCSD(T) in a triple-zeta basis, and MP2 in that and a quadruple-zeta one, in PySCF, 2 runs (17 to 21 atoms): 2,872 to 6,277 s each on 32 vCPUs (AMD EPYC).", "CCSD(T) in a triple-zeta basis, and MP2 in that and a quadruple-zeta one, in PySCF (5 atoms): 63 s on 4 vCPUs (AMD EPYC).", "CCSD(T) in a triple-zeta basis, and MP2 in that and a quadruple-zeta one, in PySCF (9 atoms): 171 s on 8 vCPUs (AMD EPYC)."]}